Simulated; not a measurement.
{"series": "Diffusion of Pt in place of Ni, with one Ni vacancy, along grain boundaries of NiAl (CsCl type)", "what_changes": "the boundary", "about": "These values are gathered from the members' own records, and the series may have further members that aren't given here. A pair of members is compared in the methods that have both. The methods disagree on it if two put it in opposite orders, each by more than any stated margin, and it's otherwise too close to tell if one is within that margin. Signs are counted likewise. A percentage is null where the mean size is within the margin. Agreement between methods doesn't show that they're right.", "quantities": [{"quantity": "migration barrier in the easiest direction, in eV", "methods_and_checks": ["r²SCAN forms and saddles in the DFT code, from a learned potential's search, with the other methods as single points on those structures, scaled to their own lattices. They're at 0 K, with one defect in a small periodic cell. Each migration barrier counts from the lowest state in its own cell, so a boundary that binds the mover can have a higher one than the crystal and still carry more. A migration barrier leaves out the cost of forming the defect. Antisites weren't sought beside a guest, while one of the host's own defects stands for any small group that was found with that atom less or more. Too few measurements could be compared to pass or fail our migration barriers in conducting compounds. The mean error of r²SCAN was 1.56 eV for 3 loosely measured activation energies of guests in films of TiN (205% of their size, with all of ours too high). Such measurements disagree widely, and a film may have open gaps between its grains."], "members": [{"member": "Σ3 (111)[1-10] symmetric tilt boundary", "note": "At the boundary a lone Ni vacancy's lowest route passes through antisites in r²SCAN. Those weren't sought systematically beside the guest, so the guest's barrier may be too high, and its values don't compare with that vacancy's.", "r²SCAN": 2.72, "PBEsol": 2.58, "RPBE": 2.31}, {"member": "Σ5 (310)[001] symmetric tilt boundary", "note": "At the boundary a lone Ni vacancy's lowest route passes through antisites in r²SCAN. Those weren't sought systematically beside the guest, so the guest's barrier may be too high, and its values don't compare with that vacancy's.", "r²SCAN": 1.82, "PBEsol": 1.71, "RPBE": 1.51}], "agreement": {"margin": 0.05, "all methods": {"on_each_member's_sign": {"agree": 2, "disagree": 0}, "on_each_pair's_order": {"agree": 1, "disagree": 0}}, "PBEsol against r²SCAN": {"on_each_member's_sign": {"agree": 2, "disagree": 0}, "on_each_pair's_order": {"agree": 1, "disagree": 0}, "mean_difference": -0.125, "mean_absolute_difference_as_percent_of_the_mean_size": 5.5, "mean_absolute_difference_in_changes_between_members_as_percent_of_their_mean_size": 3.3}, "RPBE against r²SCAN": {"on_each_member's_sign": {"agree": 2, "disagree": 0}, "on_each_pair's_order": {"agree": 1, "disagree": 0}, "mean_difference": -0.36, "mean_absolute_difference_as_percent_of_the_mean_size": 15.9, "mean_absolute_difference_in_changes_between_members_as_percent_of_their_mean_size": 11.1}}}, {"quantity": "segregation energy of the lowest state, in eV (negative where it's bound)", "methods_and_checks": ["r²SCAN forms and saddles in the DFT code, from a learned potential's search, with the other methods as single points on those structures, scaled to their own lattices. They're at 0 K, with one defect in a small periodic cell. Each migration barrier counts from the lowest state in its own cell, so a boundary that binds the mover can have a higher one than the crystal and still carry more. A migration barrier leaves out the cost of forming the defect. Antisites weren't sought beside a guest, while one of the host's own defects stands for any small group that was found with that atom less or more. Too few measurements could be compared to pass or fail our migration barriers in conducting compounds. The mean error of r²SCAN was 1.56 eV for 3 loosely measured activation energies of guests in films of TiN (205% of their size, with all of ours too high). Such measurements disagree widely, and a film may have open gaps between its grains. "], "members": [{"member": "Σ3 (111)[1-10] symmetric tilt boundary", "note": "For Pt in place of Ni, with one Ni vacancy, in the perfect crystal: its route in any direction passes a form with an atom on another element's site, and such routes weren't sought systematically. At the boundary a lone Ni vacancy's lowest route passes through antisites in r²SCAN. Those weren't sought systematically beside the guest, so the guest's barrier may be too high, and its values don't compare with that vacancy's.", "r²SCAN": -0.46, "PBEsol": -0.46, "RPBE": -0.4}, {"member": "Σ5 (310)[001] symmetric tilt boundary", "note": "For Pt in place of Ni, with one Ni vacancy, in the perfect crystal: its route in any direction passes a form with an atom on another element's site, and such routes weren't sought systematically. At the boundary a lone Ni vacancy's lowest route passes through antisites in r²SCAN. Those weren't sought systematically beside the guest, so the guest's barrier may be too high, and its values don't compare with that vacancy's.", "r²SCAN": -0.59, "PBEsol": -0.53, "RPBE": -0.46}], "agreement": {"margin": 0.05, "all methods": {"on_each_member's_sign": {"agree": 2, "disagree": 0}, "on_each_pair's_order": {"agree": 1, "disagree": 0}}, "PBEsol against r²SCAN": {"on_each_member's_sign": {"agree": 2, "disagree": 0}, "on_each_pair's_order": {"agree": 1, "disagree": 0}, "mean_difference": 0.03, "mean_absolute_difference_as_percent_of_the_mean_size": 5.7, "mean_absolute_difference_in_changes_between_members_as_percent_of_their_mean_size": 46.2}, "RPBE against r²SCAN": {"on_each_member's_sign": {"agree": 2, "disagree": 0}, "on_each_pair's_order": {"agree": 1, "disagree": 0}, "mean_difference": 0.095, "mean_absolute_difference_as_percent_of_the_mean_size": 18.1, "mean_absolute_difference_in_changes_between_members_as_percent_of_their_mean_size": 53.8}}}, {"quantity": "migration barrier in the easiest direction less the perfect crystal's, in eV", "methods_and_checks": ["r²SCAN forms and saddles in the DFT code, from a learned potential's search, with the other methods as single points on those structures, scaled to their own lattices. They're at 0 K, with one defect in a small periodic cell. Each migration barrier counts from the lowest state in its own cell, so a boundary that binds the mover can have a higher one than the crystal and still carry more. A migration barrier leaves out the cost of forming the defect. Antisites weren't sought beside a guest, while one of the host's own defects stands for any small group that was found with that atom less or more. Too few measurements could be compared to pass or fail our migration barriers in conducting compounds. The mean error of r²SCAN was 1.56 eV for 3 loosely measured activation energies of guests in films of TiN (205% of their size, with all of ours too high). Such measurements disagree widely, and a film may have open gaps between its grains."], "members": [{"member": "Σ3 (111)[1-10] symmetric tilt boundary", "note": "For Pt in place of Ni, with one Ni vacancy, in the perfect crystal: its route in any direction passes a form with an atom on another element's site, and such routes weren't sought systematically. At the boundary a lone Ni vacancy's lowest route passes through antisites in r²SCAN. Those weren't sought systematically beside the guest, so the guest's barrier may be too high, and its values don't compare with that vacancy's.", "r²SCAN": -0.27, "PBEsol": -0.19, "RPBE": -0.27}, {"member": "Σ5 (310)[001] symmetric tilt boundary", "note": "For Pt in place of Ni, with one Ni vacancy, in the perfect crystal: its route in any direction passes a form with an atom on another element's site, and such routes weren't sought systematically. At the boundary a lone Ni vacancy's lowest route passes through antisites in r²SCAN. Those weren't sought systematically beside the guest, so the guest's barrier may be too high, and its values don't compare with that vacancy's.", "r²SCAN": -1.16, "PBEsol": -1.06, "RPBE": -1.07}], "agreement": {"margin": 0.05, "all methods": {"on_each_member's_sign": {"agree": 2, "disagree": 0}, "on_each_pair's_order": {"agree": 1, "disagree": 0}}, "PBEsol against r²SCAN": {"on_each_member's_sign": {"agree": 2, "disagree": 0}, "on_each_pair's_order": {"agree": 1, "disagree": 0}, "mean_difference": 0.09, "mean_absolute_difference_as_percent_of_the_mean_size": 12.6, "mean_absolute_difference_in_changes_between_members_as_percent_of_their_mean_size": 2.2}, "RPBE against r²SCAN": {"on_each_member's_sign": {"agree": 2, "disagree": 0}, "on_each_pair's_order": {"agree": 1, "disagree": 0}, "mean_difference": 0.045, "mean_absolute_difference_as_percent_of_the_mean_size": 6.3, "mean_absolute_difference_in_changes_between_members_as_percent_of_their_mean_size": 10.1}}}, {"quantity": "activation energy of that mover's dilute flux in the easiest direction less the perfect crystal's, in eV (with the segregation energy counted)", "methods_and_checks": ["r²SCAN forms and saddles in the DFT code, from a learned potential's search, with the other methods as single points on those structures, scaled to their own lattices. They're at 0 K, with one defect in a small periodic cell. Each migration barrier counts from the lowest state in its own cell, so a boundary that binds the mover can have a higher one than the crystal and still carry more. A migration barrier leaves out the cost of forming the defect. Antisites weren't sought beside a guest, while one of the host's own defects stands for any small group that was found with that atom less or more. Too few measurements could be compared to pass or fail our migration barriers in conducting compounds. The mean error of r²SCAN was 1.56 eV for 3 loosely measured activation energies of guests in films of TiN (205% of their size, with all of ours too high). Such measurements disagree widely, and a film may have open gaps between its grains. "], "members": [{"member": "Σ3 (111)[1-10] symmetric tilt boundary", "note": "For Pt in place of Ni, with one Ni vacancy, in the perfect crystal: its route in any direction passes a form with an atom on another element's site, and such routes weren't sought systematically. At the boundary a lone Ni vacancy's lowest route passes through antisites in r²SCAN. Those weren't sought systematically beside the guest, so the guest's barrier may be too high, and its values don't compare with that vacancy's.", "r²SCAN": -0.72, "PBEsol": -0.64, "RPBE": -0.67}, {"member": "Σ5 (310)[001] symmetric tilt boundary", "note": "For Pt in place of Ni, with one Ni vacancy, in the perfect crystal: its route in any direction passes a form with an atom on another element's site, and such routes weren't sought systematically. At the boundary a lone Ni vacancy's lowest route passes through antisites in r²SCAN. Those weren't sought systematically beside the guest, so the guest's barrier may be too high, and its values don't compare with that vacancy's.", "r²SCAN": -1.75, "PBEsol": -1.59, "RPBE": -1.52}], "agreement": {"margin": 0.05, "all methods": {"on_each_member's_sign": {"agree": 2, "disagree": 0}, "on_each_pair's_order": {"agree": 1, "disagree": 0}}, "PBEsol against r²SCAN": {"on_each_member's_sign": {"agree": 2, "disagree": 0}, "on_each_pair's_order": {"agree": 1, "disagree": 0}, "mean_difference": 0.12, "mean_absolute_difference_as_percent_of_the_mean_size": 9.7, "mean_absolute_difference_in_changes_between_members_as_percent_of_their_mean_size": 7.8}, "RPBE against r²SCAN": {"on_each_member's_sign": {"agree": 2, "disagree": 0}, "on_each_pair's_order": {"agree": 1, "disagree": 0}, "mean_difference": 0.14, "mean_absolute_difference_as_percent_of_the_mean_size": 11.3, "mean_absolute_difference_in_changes_between_members_as_percent_of_their_mean_size": 17.5}}}]}